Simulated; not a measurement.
{"film": "amorphous In–Ga oxide (In:Ga = 1:5)", "defect": "one F in place of an O", "series": "F atoms in place of O in amorphous In–Ga oxide (In:Ga = 1:5), from site to site", "method": "Plane-wave PAW DFT in our DFT code, at the one k-point (¼, ¼, ¼) and at the film's own fixed lattice. r²SCAN found the structures, with the middle of a smooth cutoff at 330 eV in the searches and then at 540 eV. HSE06, DD-PBE0 and HISS are single points at those structures, at 510 eV. DD-PBE0 has 1/ε∞ = 0.298 of exact exchange, by the film's calculated ε∞, and HISS is a double range-separated hybrid. An even number of electrons was relaxed without spin, and then tested for a lower magnetic state in r²SCAN, but not in the hybrids. \"HSE06, relaxed\" is no single point, but has each structure converged again in HSE06. At each charge DFT relaxed starting structures about the site. Where a first round of those gave a form of the wanted sort, with an even number of electrons, a learned potential proposed more. The lowest form of that sort was taken, which needn't be the lowest in the cell. Where hops were searched, it then settled, step by step, into any lower minimum that it reaches with its charge kept, either over less than 0.2 eV or, if that minimum is no hop away, by a way no higher than its lowest hop. The film wasn't annealed about it. At +1 it's the ion F⁻ at the chosen O's site, or within 2.5 Å of it. At −1, r²SCAN searched for a form that traps two further electrons on metals, of which one lies within 4.2 Å of that site or of the ion. Where there is none, or the level (+1/−1) lies over the conduction edge, it's a shallow donor as far as this search shows, and any such trap is at most metastable. Its starts had the ion at or beside its site, so that form and level are for an ion that has had no time to diffuse away. Parting into a neutral vacancy and a distant ion is often lower, and is estimated apart, where both were calculated. That adds the vacancy's formation energy to that of the added ion that is its cell's lowest in r²SCAN, with no interaction or barrier. Charge 0 wasn't searched, since all three traps of one electron that we tested gave it to the band in a larger cell. A hop moves the defect by over 1.5 Å, or changes which anions are bonded to each other. It keeps its charge all the way, and in r²SCAN has a barrier back of at least 0.15 eV. Ways on which the charge leaves for a band weren't aimed at, and don't count. A move of under 2.5 Å counts only if the ion both loses a metal and gains one. Changing places with an O was hardly searched. A hop may only cross the void that it's in, and leaving that can take several times as much, so the lowest doesn't show how mobile it is. Its hops were aimed at places between the film's atoms. Most leave its own site vacant, though an O may move in. Those by way of a second vacancy, which may be far lower, weren't searched. A hop's barrier is r²SCAN's highest saddle over the start, with no zero-point energy or correction for images. Where it has several, those within 0.1 eV of that one were tested too, and some lower ones, as where its prefactor is large. Its rate adds the waiting time over any of them that lengthens the wait by a quarter or more in some method. An untested one may still be the slowest. A rate is along that one way, and counts no time in any minimum but the start. A hop's end may fall further. A single hop may be undone, so these aren't the activation energies of diffusion. Climbing-image nudged elastic bands (NEBs) ran towards the likeliest neighbouring minima. A saddle was sought at each hump, and any that converged was relaxed down both sides, until saddles, or NEBs with no hump, joined the two ends, or a few rounds had run. The lowest hops found are given, with each sort of end in turn. Rates are from harmonic transition-state theory with quantum modes and no thermal expansion, times Skodje and Truhlar's tunnelling factor for a parabolic barrier. A prefactor is one saddle's rate divided by exp(−barrier/kT), so it includes the zero-point energy, which the barrier leaves out. Every method's rate has r²SCAN's prefactor, in which any other mode within 15 cm⁻¹ of zero counts as 15. The modes are the whole cell's, at the lower cutoff. Structures and charges are r²SCAN's. A way that was still unjoined after a few rounds of NEBs was dropped, unless those put it under every joined hop, in which case more were run. In, Ga and Zn count as bonded to O, F or N within 2.65, 2.35 and 2.5 Å, and to Cl within 0.35 more. Two anions are bonded within 2.1 Å, or 2.3 with Cl. A metal's count of O leaves out an added O₂. Its bond to O is broken or made if it passes that length by 0.15 Å on both sides.", "film's_making": "The film is modelled by 8 cubic, periodic and stoichiometric cells of 180 atoms, with no surface and no hydrogen of their own. A learned potential cooled each from a melt, at 10 K/ps from 1,900 to 700 K, at no pressure. r²SCAN relaxed the cells to zero pressure, though a cube keeps a shear stress of about 1 GPa, and aged them: it put a vacancy (neutral, and +2) or a proton at each O, or a hydride beside each metal atom, relaxed, undid that and relaxed again, and kept any form that was over 0.04 eV lower with no O–O or metal–metal bond. A wider search can still find lower ones. A sputtered or ALD film isn't made so, and its structure may differ.", "known_errors": "At 14 sites of seven such defects in two compositions, r²SCAN's search was repeated with about twice the starts and paths. Two, of F and Cl in an O's place, found lower starts and hadn't ended. Of the others' 14 lowest barriers, eight stayed within 0.05 eV, and six fell, by 3 to 23%, so a lower hop is often missed. Converged again in cells four times as large, in r²SCAN at the lower cutoff, 13 barriers moved by 0.06 eV (root mean square; 4% of their mean), and one of them by about 20%. Another, which moves 26 atoms, didn't converge there. At the same structures, 94 r²SCAN barriers, none of them O₂'s, differed in VASP by 0.05 eV (root mean square; 4% of their mean), and the oxide ion's by 9%. Against the RPA at the same structures, 131 barriers of F, Cl, N₂ and the oxide ion differed by 8% in r²SCAN, 4% in HSE06, 5% in DD-PBE0 and 14% in HISS (root mean squares, over their mean of 1.3 eV). These defects' prefactors weren't tested, and nor was the harmonic approximation.", "lab_check": "We know of no measured barrier or rate that is surely this defect's, so these values are unchecked.", "cell": {"atoms": "In12 Ga60 O108", "side_Å": 12.94, "film's_density_g/cm³": 5.5}, "site": "cell 7, site 94 (Ga3), an O that was chosen at random, apart from its cell's others", "charges": [{"charge": "+1", "start": {"it_is": "a fluoride ion", "its_anions": [{"atom": "F", "its_metals_(and_how_many_O_each_has)": "Ga at 1.97 Å (5 O), Ga at 2.08 Å (5 O)", "Bader_charge_e": -0.8}]}, "search": "18 relaxations at neighbouring places, 14 NEBs and 12 saddles, some of which may be the same", "hops": [{"hop": "F moves to another place", "its_move_Å": 1.54, "its_metals": {"kept": "Ga", "lost": "Ga", "gained": "Ga"}, "from_its_site_at_the_start_and_the_end_Å": [0.3, 1.7], "an_O_ends_within_1_Å_of_where_it_was": false, "saddles_on_the_way": 1, "film's_change": {"furthest_move": "F by 1.54 Å", "move_over_0.5_Å": "1 F and 2 O", "bonds_broken": "1 Ga–O", "bonds_made": "1 Ga–O"}, "saddle": {"its_unstable_mode_moves_most": "O", "its_anions": [{"atom": "F", "its_metals_(and_how_many_O_each_has)": "Ga at 1.95 Å (5 O), Ga at 2.04 Å (5 O)", "Bader_charge_e": -0.8}], "moving_O's_metals": "Ga at 1.83 Å (5 O), Ga at 1.85 Å (5 O)", "atoms_within_3.5_Å_of_the_moving_O_xyz": "O 0.00 0.00 0.00; Ga -1.65 0.22 -0.77; Ga 1.15 -1.39 0.40; F -1.15 2.09 -0.46; Ga 1.35 1.92 1.01; O 2.34 -0.66 -0.93; O 0.25 -1.74 2.17; O -0.79 0.64 -2.61; O 1.81 0.52 2.15; In 1.58 0.75 -2.28; O -2.59 -0.57 1.16; O 0.50 -2.94 -0.46; O 1.89 2.23 -0.75; O -2.27 -1.61 -1.42; Ga -1.51 -1.52 2.40; Ga -0.89 -2.77 -1.60", "imaginary_wavenumber_cm⁻¹": 76}, "end": {"it_is": "a fluoride ion", "its_anions": [{"atom": "F", "its_metals_(and_how_many_O_each_has)": "Ga at 1.93 Å (4 O), Ga at 1.98 Å (4 O)", "Bader_charge_e": -0.79}]}, "end_over_the_start_eV": {"r²SCAN": 0.52, "HSE06": 0.58, "DD-PBE0": 0.62, "HISS": 0.69, "HSE06, relaxed": 0.58}, "barrier_eV": {"r²SCAN": 0.81, "HSE06": 0.85, "DD-PBE0": 0.88, "HISS": 0.92, "HSE06, relaxed": 0.86}, "barrier's_range_across_methods": {"eV": 0.11, "percent_of_their_mean": 13}, "repeats": [{"method": "r²SCAN in VASP 6.6.1, with its usual PAW potentials (In_d, Ga_d, Zn, O and F), at 600 eV and at the same k-point and structures. Where a filled level lies within 0.5 eV of the conduction edge, the lower of a singlet and a triplet is taken. A charged cell's PBEsol start warns of BRMIX, as it begins from neutral atoms.", "barrier_eV": 0.81}], "zero-point_change_eV": -0.01, "rates": {"100 °C": {"prefactor_THz": 11.0, "log10_of_the_rate_per_second": {"r²SCAN": 2.1, "HSE06": 1.5, "DD-PBE0": 1.2, "HISS": 0.6, "HSE06, relaxed": 1.5}, "range_in_decades": 1.5}, "250 °C": {"prefactor_THz": 11.0, "log10_of_the_rate_per_second": {"r²SCAN": 5.2, "HSE06": 4.8, "DD-PBE0": 4.6, "HISS": 4.2, "HSE06, relaxed": 4.8}, "range_in_decades": 1.1}, "400 °C": {"prefactor_THz": 11.0, "log10_of_the_rate_per_second": {"r²SCAN": 7.0, "HSE06": 6.6, "DD-PBE0": 6.5, "HISS": 6.2, "HSE06, relaxed": 6.6}, "range_in_decades": 0.8}}}], "barriers_of_the_other_hops_that_were_found,_in_r²SCAN_at_the_lower_cutoff_eV": [1.64, 2.38, 2.77, 3.13]}], "note_on_the_runs": "A run of rough relaxations has up to four, with the time of all and the steps of the longest.", "run_times": ["rough r²SCAN relaxations of a search, in our DFT code, 5 runs (180 atoms): 378 to 1,288 s each on 4 vCPUs (AMD EPYC, Intel Xeon).", "rough r²SCAN bands, with their saddles and descents, in our DFT code, 14 runs (180 atoms): 605 to 3,324 s each on 4 vCPUs (AMD EPYC, AMD EPYC 9755, Intel Xeon).", "r²SCAN saddle search and single point, in our DFT code (180 atoms): 315 s on 8 vCPUs (AMD EPYC 9755).", "single points in HSE06, DD-PBE0, HISS, with the search for lower states, in our DFT code, 2 runs (180 atoms): 47 to 59 s each on one H100.", "HSE06 saddle search and single point, in our DFT code (180 atoms): 29 s on one H100.", "r²SCAN relaxation and single point, in our DFT code (180 atoms): 391 s on 8 vCPUs (Intel Xeon).", "HSE06 relaxation and single point, in our DFT code (180 atoms): 36 s on one H100.", "the whole cell's rough r²SCAN force constants, by finite differences, in our DFT code, 2 runs (180 atoms): 224 to 278 s each on one H100."]}